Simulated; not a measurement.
{"series": "Adsorption of SiH3(NiPr2) on β-Si₃N₄(0001)", "what_changes": "how the surface is ended", "about": "These values are gathered from the members' own records, and the series may have further members that aren't given here. A pair of members is compared in the methods that have both. The methods disagree on it if two put it in opposite orders, each by more than any stated margin, and it's otherwise too close to tell if one is within that margin. Signs are counted likewise. A percentage is null where the mean size is within the margin. Agreement between methods doesn't show that they're right.", "quantities": [{"quantity": "adsorption energy, in eV", "methods_and_checks": ["Plane-wave PAW DFT, with one adsorbate in a periodic slab's cell. A learned potential proposed the poses, r²SCAN+rVV10 relaxed the best, and the other functionals took its lowest structure, which they relaxed again on metals and left as it was elsewhere, so another form may be lower in them. Each value is for the lowest structure found in which the adsorbate stays whole, counted from the clean slab and the free adsorbate, and is negative for binding. A member that reacted in every start, or in effect in its lowest structure, is missing. Reactions weren't searched for and no barrier was calculated, so a member with no remark on a lower product may be only metastable too. Members can also differ in their cell, as each one's coverage shows, and unlike surfaces in their slab's thickness and in how fully they're ended."], "members": [{"member": "bare β-Si₃N₄(0001)", "note": "0.7 per nm²; H bonded to the surface's Si at 1.64 Å; counted from a metastable form of the clean slab; the search also met a lower product of a reaction, at -7.48 eV in r²SCAN+rVV10; its class is unchecked against measurements", "r²SCAN+rVV10": -1.79, "rev-vdW-DF2": -1.52, "RPBE-D3": -1.41, "HSE06-D3": -1.99, "ωB97M-V": -1.79}, {"member": "β-Si₃N₄(0001) with 6.0 F and 6.0 NH per nm²", "note": "0.7 per nm²; no bond to the surface; its class is unchecked against measurements", "r²SCAN+rVV10": -0.57, "rev-vdW-DF2": -0.49, "RPBE-D3": -0.53, "HSE06-D3": -0.63, "ωB97M-V": -0.63}, {"member": "β-Si₃N₄(0001) with 6.0 NH₂ and 6.0 NH per nm²", "note": "0.7 per nm²; no bond to the surface; its class is unchecked against measurements", "r²SCAN+rVV10": -0.54, "rev-vdW-DF2": -0.45, "RPBE-D3": -0.55, "HSE06-D3": -0.61, "ωB97M-V": -0.6}, {"member": "β-Si₃N₄(0001) with 6.0 OH and 6.0 NH per nm²", "note": "0.7 per nm²; hydrogen-bonded; counted from a metastable form of the clean slab; its class is unchecked against measurements", "r²SCAN+rVV10": -0.77, "rev-vdW-DF2": -0.69, "RPBE-D3": -0.69, "HSE06-D3": -0.81, "ωB97M-V": -0.81}], "agreement": {"margin": 0.05, "all methods": {"on_each_member's_sign": {"agree": 4, "disagree": 0}, "on_each_pair's_order": {"agree": 5, "disagree": 0, "too_close_to_tell": 1}}, "rev-vdW-DF2 against r²SCAN+rVV10": {"on_each_member's_sign": {"agree": 4, "disagree": 0}, "on_each_pair's_order": {"agree": 5, "disagree": 0, "too_close_to_tell": 1}, "mean_difference": 0.13, "mean_absolute_difference_as_percent_of_the_mean_size": 14.2, "mean_absolute_difference_in_changes_between_members_as_percent_of_their_mean_size": 14.7}, "RPBE-D3 against r²SCAN+rVV10": {"on_each_member's_sign": {"agree": 4, "disagree": 0}, "on_each_pair's_order": {"agree": 5, "disagree": 0, "too_close_to_tell": 1}, "mean_difference": 0.123, "mean_absolute_difference_as_percent_of_the_mean_size": 13.9, "mean_absolute_difference_in_changes_between_members_as_percent_of_their_mean_size": 30.6}, "HSE06-D3 against r²SCAN+rVV10": {"on_each_member's_sign": {"agree": 4, "disagree": 0}, "on_each_pair's_order": {"agree": 5, "disagree": 0, "too_close_to_tell": 1}, "mean_difference": -0.0925, "mean_absolute_difference_as_percent_of_the_mean_size": 10.1, "mean_absolute_difference_in_changes_between_members_as_percent_of_their_mean_size": 12.4}, "ωB97M-V against r²SCAN+rVV10": {"on_each_member's_sign": {"agree": 4, "disagree": 0}, "on_each_pair's_order": {"agree": 5, "disagree": 0, "too_close_to_tell": 1}, "mean_difference": -0.04, "mean_absolute_difference_as_percent_of_the_mean_size": 4.4, "mean_absolute_difference_in_changes_between_members_as_percent_of_their_mean_size": 5.1}}}]}